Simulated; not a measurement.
{"series": "The size of an interstitial Hf in crystals with a gap, at the charge +2", "what_changes": "the host", "about": "These values are gathered from the members' own records, and the series may have further members that aren't given here. A pair of members is compared in the methods that have both. The methods disagree on it if two put it in opposite orders, each by more than any stated margin, and it's otherwise too close to tell if one is within that margin. Signs are counted likewise. A percentage is null where the mean size is within the margin. Agreement between methods doesn't show that they're right.", "quantities": [{"quantity": "the relaxation volume with the Fermi level tied to the conduction band's edge, in Å³", "methods_and_checks": ["Plane-wave PAW DFT, from supercells' stresses, with each method on its own lattice. Against measurements, and as a share of their mean size, HSE06 missed the volumes of 12 dopants in Si, Ge, GaAs and diamond by 20% on average, the pressure shifts of 16 levels in Si, Ge, GaAs and InP by 19%, and the traceless dipoles of 6 defects in Si and diamond by 26%, with every clear sign right. Most of those levels' shifts are largely the band's own. No other host was checked, and so no oxide or nitride."], "members": [{"member": "monoclinic HfO2", "HSE06": 15.5, "r²SCAN": 16.8, "HSEsol": 17.6}, {"member": "silicon", "HSE06": 10.7, "DD-r²SCAN": 10.8, "r²SCAN": 10.5}], "agreement": {"margin": 0.7, "all methods": {"on_each_member's_sign": {"agree": 2, "disagree": 0}, "on_each_pair's_order": {"agree": 1, "disagree": 0}}, "r²SCAN against HSE06": {"on_each_member's_sign": {"agree": 2, "disagree": 0}, "on_each_pair's_order": {"agree": 1, "disagree": 0}, "mean_difference": 0.55, "mean_absolute_difference_as_percent_of_the_mean_size": 5.7, "mean_absolute_difference_in_changes_between_members_as_percent_of_their_mean_size": 31.2}}}]}